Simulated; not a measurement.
{"material": "P-3m1 Ta₂C(0001) on Imma MgB₇(001)", "family": "metals on semiconductors and insulators", "design": {"substrate": "MgB7", "film": "Ta2C", "fit": 1}, "method": "One abrupt interface between two stoichiometric slabs in vacuum, at 0 K, with the film strained to the substrate. Indices are on the axes of each space group's standard setting. Each crystal was relaxed beforehand in r²SCAN+rVV10 in VASP. The learned potential PET-MAD ranked its faces and endings, and with D3 chose the arrangement, and but for magnetic metals and some other magnets set the film's thinning and inner displacements and each slab's far face, which DFT holds as they are. r²SCAN+rVV10 in our DFT code (PAW, 480 eV, dipole correction) relaxed up to 6 Å on each side of the interface, and the same atoms of each slab alone, for up to three pairs of endings. The values are those of the pair with the highest work of separation less the cost of its two cuts, which is the potential's less what the bare slabs gain in DFT. Band edges are those of the unstrained bulk crystals in HSE06, plus any spin–orbit shift from r²SCAN in VASP, lined up by the atoms' potentials in each slab's middle, and followed to the interface along any field there.", "check_against_measurements": {"summary": "The barriers were compared with published measurements on 249 pairs, whatever face was measured and with a pair's two barriers related by its measured gap, and were 0.45 eV off for electrons and 0.53 for holes (root mean square), with the largest misses on wide gaps. Their differences between two substrates under one metal beat predicting none, though for electrons only narrowly without the gaps of over 5 eV, but those between two metals on one substrate didn't: they were 0.44 eV off against 0.38, though 70% of those measured at 0.2 eV or more had the right sign. The works were compared with those of 62 pairs, mostly from liquid drops on ceramics or glass and then raised by 28% (the median by which the solid metals' calculated surface energies exceed their liquids' measured surface tensions), and were 0.76 J/m² too high on average, most of all on nitrides, SiC and diamond, and their differences were worse than predicting none (1.04 against 0.54 J/m²). The dipole is unchecked. Where two metals' barriers were calculated to differ by 0.65 eV or more, the measured difference was typically a third of that, so a ranking of metals is the calculation's, and may not hold in real contacts. The 25 electron barriers that were calculated at 0.6 eV or less, with 1.5 eV or more for holes, were 0.5 eV too low on average. About a fifth of the library was added after this comparison: most of its magnets, ordered alloys and semimetals, every crystal of over 24 atoms, and those with Pr, Nd or a noble gas. Eleven electron barriers with those metals, seven of them Cr's, were then 0.77 eV off, or 0.43 without Cr on BN, which was 2.2 eV too low. Three more were stopped unfinished.", "properties": {"electron barrier": {"bar": "missed, with an error in a change of substrate of 0.63 eV, against a bar of 0.40 and 1.31 for predicting no change", "least_change_taken_as_resolved": "0.65 eV"}, "hole barrier": {"bar": "missed, with an error in a change of substrate of 0.80 eV, against a bar of 0.40 and 1.71 for predicting no change", "least_change_taken_as_resolved": "0.8 eV"}}, "failed": {"a barrier's change between two metals on one substrate": "an error of 0.44 eV, against a bar of 0.40 and 0.38 for predicting no change", "work of separation": "an error in a change of 1.04 J/m², against a bar of 0.45 and 0.54 for predicting no change"}}, "known_limit": "Against measurements of liquid metals on crystals with a gap, this method's works of separation did worse than predicting no change. They are those of ideal, clean faces, and can be many times the measured ones, above all on diamond, SiC and nitrides. Our DFT code often warns that a k-mesh, which is shifted off Γ, lacks the crystal's symmetry. For 107 bulk crystals with that warning, the HSE06 gaps were within 0.1 eV of VASP's. Its effect on the slabs is untested.", "warnings": ["Only those faces of MgB₇ that have small cells were tried, so it may have one of lower energy.", "Nothing tests how far the two crystals would react in time, or whether this interface could be grown. Other faces, endings or oxygen contents can give very different values."], "caution": "Some of these results are doubtful; see the notes after them.", "substrate": {"formula": "MgB7", "space_group": "Imma", "lattice_lengths_A": [5.954, 10.416, 8.092], "face": "(001)", "cells_in_the_ending": 1, "outer_planes_before_relaxing": "Mg, B₆ at 0.7 Å, MgB₂ at 1.0 Å, B₆ at 1.7 Å (the cut goes through a plane of Mg₂, and leaves it partly filled, with Mg)", "on_the_relaxed_bare_face": "each element's outermost atom lies at a depth of 0.0 Å for Mg and 0.8 Å for B", "hse06_gap_eV": 2.15, "r2scan_rvv10_gap_without_spin_orbit_coupling_eV": 1.67, "spin_orbit_coupling_included": false, "bare_ionisation_energy_eV": 5.49, "bare_electron_affinity_eV": 3.34}, "film": {"formula": "Ta2C", "space_group": "P-3m1", "lattice_lengths_A": [3.103, 3.103, 4.935], "face": "(0001)", "cells_in_the_ending": 1, "outer_planes_before_relaxing": "Ta, C at 1.3 Å, Ta at 2.5 Å", "on_the_relaxed_bare_face": "each element's outermost atom lies at a depth of 0.0 Å for Ta and 1.3 Å for C", "note": "The lattice lengths are the unstrained crystal's, and the bare levels the strained film's.", "bare_work_function_eV": 5.1}, "fit": "8 cells of Ta₂C(0001) on 1 of MgB₇(001), with [11-20] along [100], in 62.0 Å² and 200 atoms; the film is strained by −3.1% and −4.0% in the plane and +2.6% along its normal", "values": {"electron_barrier_eV": 0.68, "hole_barrier_eV": 1.48, "work_of_separation_J_per_m2": 3.88, "shortest_distance_across_A": 2.25, "interface_dipole_eV": 1.09}, "standard_errors": {}, "definitions": {"electron_barrier_eV": "The substrate's conduction edge less the Fermi level.", "hole_barrier_eV": "The Fermi level less the substrate's valence edge.", "work_of_separation_J_per_m2": "The energy to part the interface into two relaxed slabs, with the film still strained.", "shortest_distance_across_A": "The shortest distance between an atom of the substrate and one of the film.", "interface_dipole_eV": "How far joining raises the film's levels against the substrate's, from where a common vacuum level puts them."}, "search": ["the learned potential PET-MAD, with D3's dispersion, relaxed 32 placings, and has a work of separation of 4.38 J/m² for this one", "MgB₇ ends, before relaxing and in one cell of its face, in Mg, B₆ at 0.7 Å, MgB₂ at 1.0 Å, B₆ at 1.7 Å (the cut goes through a plane of Mg₂, and leaves it partly filled, with Mg)", "Ta₂C ends, before relaxing and in one cell of its face, in Ta, C at 1.3 Å, Ta at 2.5 Å"], "other_endings": [], "bonding": "shortest distance across 2.25 Å (Ta–B, the film's atom first); contacts within 1.17 times their covalent radii and 0.7 Å of both atoms' shortest: Ta–B 27.4 per nm² at 2.25–2.95 Å, Ta–Mg 8.1 per nm² at 2.61–3.04 Å", "structure": {"cell_A": [[5.954, 0.0, 0.0], [0.0, 10.416, 0.0], [0.0, 0.0, 43.2]], "symbols": "Mg B B B B B B Mg B B B B B B B B B B B B B B B B Mg B B B B B B Mg Mg B B B B B B Mg B B B B B B B B B B B B B B B B Mg B B B B B B Mg Mg B B B B B B Mg B B B B B B B B B B B B B B B B Mg B B B B B B Mg Mg B B B B B B Mg B B B B B B B B B B B B B B B B Mg B B B B B B Mg Ta C Ta Ta C Ta Ta C Ta Ta C Ta Ta C Ta Ta C Ta Ta C Ta Ta C Ta Ta C Ta Ta C Ta Ta C Ta Ta C Ta Ta C Ta Ta C Ta Ta C Ta Ta C Ta Ta C Ta Ta C Ta Ta C Ta Ta C Ta Ta C Ta Ta C Ta Ta C Ta Ta C Ta", "substrate_atoms": 128, "positions_from_the_learned_potential_A": [[4.22, 2.6, 6.5], [2.98, 0.79, 7.11], [2.97, 4.41, 7.1], [2.13, 9.78, 7.27], [3.81, 5.86, 7.27], [3.81, 9.76, 7.27], [2.13, 5.84, 7.27], [0.07, 7.79, 7.36], [0.02, 3.44, 7.73], [0.02, 1.77, 7.73], [4.51, 0.82, 8.04], [1.46, 4.35, 8.02], [1.46, 0.85, 8.02], [4.5, 4.39, 8.04], [2.97, 8.66, 8.34], [2.97, 6.96, 8.34], [2.97, 1.75, 8.63], [2.97, 3.46, 8.63], [1.46, 9.61, 8.85], [4.49, 6.02, 8.86], [4.49, 9.6, 8.86], [1.46, 6.01, 8.86], [5.95, 6.73, 9.43], [5.95, 8.89, 9.42], [0.05, 2.6, 9.88], [3.9, 0.68, 9.76], [2.05, 4.53, 9.76], [2.05, 0.68, 9.76], [3.9, 4.53, 9.77], [2.98, 9.58, 9.91], [2.98, 6.04, 9.91], [1.5, 7.81, 10.51], [4.46, 7.81, 10.52], [0.0, 6.07, 11.1], [5.95, 9.55, 11.09], [5.01, 4.54, 11.19], [0.94, 0.66, 11.2], [0.94, 4.55, 11.2], [5.01, 0.66, 11.19], [2.98, 2.6, 11.42], [2.98, 8.94, 11.58], [2.98, 6.68, 11.58], [1.47, 6.02, 12.16], [4.48, 9.6, 12.16], [4.48, 6.02, 12.16], [1.47, 9.6, 12.16], [0.0, 3.48, 12.32], [5.95, 1.73, 12.32], [0.0, 6.94, 12.72], [0.0, 8.68, 12.72], [4.48, 4.39, 12.88], [1.47, 0.81, 12.88], [1.47, 4.39, 12.88], [4.48, 0.81, 12.88], [2.98, 1.48, 13.45], [2.98, 3.73, 13.45], [2.98, 7.81, 13.61], [0.93, 5.87, 13.84], [5.03, 9.75, 13.84], [5.03, 5.87, 13.84], [0.93, 9.75, 13.84], [0.0, 4.35, 13.94], [5.95, 0.86, 13.94], [4.47, 2.6, 14.54], [1.49, 2.6, 14.54], [2.98, 0.86, 15.14], [2.98, 4.35, 15.14], [2.05, 9.75, 15.24], [3.9, 5.87, 15.24], [3.9, 9.75, 15.24], [2.05, 5.87, 15.24], [5.95, 7.81, 15.47], [0.0, 3.73, 15.63], [0.0, 1.48, 15.63], [4.45, 0.81, 16.2], [1.51, 4.39, 16.2], [1.51, 0.81, 16.2], [4.45, 4.39, 16.2], [2.98, 8.68, 16.37], [2.98, 6.94, 16.37], [2.98, 1.73, 16.76], [2.98, 3.48, 16.76], [1.51, 9.6, 16.93], [4.45, 6.02, 16.93], [4.45, 9.6, 16.93], [1.51, 6.02, 16.93], [0.0, 6.68, 17.5], [5.95, 8.94, 17.5], [0.18, 2.6, 17.68], [3.9, 0.69, 17.87], [2.05, 4.54, 17.92], [2.05, 0.69, 17.87], [3.9, 4.54, 17.91], [2.98, 9.57, 17.95], [2.98, 6.07, 18.0], [1.49, 7.8, 18.55], [4.47, 7.8, 18.56], [0.0, 6.05, 19.21], [5.94, 9.59, 19.1], [5.01, 4.56, 19.39], [0.91, 0.7, 19.26], [0.96, 4.56, 19.38], [5.02, 0.71, 19.28], [3.24, 2.67, 19.62], [2.98, 8.94, 19.56], [2.98, 6.76, 19.7], [1.5, 6.08, 20.29], [4.47, 9.63, 20.14], [4.46, 6.07, 20.3], [1.47, 9.61, 20.13], [5.93, 3.51, 20.49], [5.92, 1.72, 20.42], [5.95, 6.99, 20.76], [5.95, 8.69, 20.63], [4.47, 4.47, 21.22], [1.49, 0.73, 20.93], [1.54, 4.54, 21.19], [4.48, 0.78, 21.02], [3.03, 1.5, 21.61], [3.07, 3.63, 21.89], [2.97, 8.41, 21.64], [0.92, 6.03, 21.97], [5.07, 9.66, 21.77], [5.05, 6.0, 21.96], [0.89, 9.67, 21.76], [0.01, 4.46, 22.07], [5.92, 0.68, 22.16], [1.2, 2.54, 22.04], [1.47, 2.81, 36.7], [5.94, 3.68, 35.39], [5.94, 1.94, 34.09], [1.47, 2.82, 31.63], [5.94, 3.69, 30.34], [5.94, 1.95, 29.04], [1.48, 2.85, 26.6], [5.94, 3.74, 25.31], [5.91, 1.94, 24.2], [5.94, 0.21, 36.7], [4.45, 1.07, 35.39], [4.45, 9.75, 34.09], [5.94, 0.21, 31.63], [4.45, 1.08, 30.34], [4.45, 9.76, 29.04], [5.94, 0.21, 26.62], [4.43, 1.08, 25.35], [4.43, 9.8, 23.96], [4.45, 2.81, 36.7], [2.96, 3.68, 35.39], [2.96, 1.94, 34.09], [4.45, 2.82, 31.63], [2.96, 3.69, 30.34], [2.96, 1.95, 29.04], [4.44, 2.85, 26.61], [2.96, 3.72, 25.31], [2.99, 2.01, 24.02], [2.96, 0.21, 36.7], [1.47, 1.07, 35.39], [1.47, 9.75, 34.09], [2.96, 0.21, 31.63], [1.47, 1.08, 30.34], [1.47, 9.76, 29.04], [2.95, 0.22, 26.6], [1.48, 1.1, 25.33], [1.48, 9.8, 23.96], [1.47, 8.02, 36.7], [5.94, 8.89, 35.39], [5.94, 7.15, 34.09], [1.47, 8.02, 31.63], [5.94, 8.89, 30.34], [5.94, 7.16, 29.04], [1.46, 8.05, 26.57], [5.94, 8.92, 25.24], [5.94, 7.16, 23.93], [5.94, 5.41, 36.7], [4.45, 6.28, 35.39], [4.45, 4.55, 34.09], [5.94, 5.42, 31.63], [4.45, 6.29, 30.34], [4.45, 4.55, 29.04], [5.94, 5.45, 26.58], [4.47, 6.3, 25.26], [4.46, 4.55, 23.88], [4.45, 8.02, 36.7], [2.96, 8.89, 35.39], [2.96, 7.15, 34.09], [4.45, 8.02, 31.63], [2.96, 8.89, 30.34], [2.96, 7.16, 29.04], [4.45, 8.05, 26.57], [2.96, 8.88, 25.29], [2.96, 7.13, 24.06], [2.96, 5.41, 36.7], [1.47, 6.28, 35.39], [1.47, 4.55, 34.09], [2.96, 5.42, 31.63], [1.47, 6.29, 30.34], [1.47, 4.55, 29.04], [2.97, 5.45, 26.57], [1.45, 6.31, 25.27], [1.49, 4.57, 23.9]], "relaxed_positions_A": [[4.22, 2.6, 6.5], [2.98, 0.79, 7.11], [2.97, 4.41, 7.1], [2.13, 9.78, 7.27], [3.81, 5.86, 7.27], [3.81, 9.76, 7.27], [2.13, 5.84, 7.27], [0.07, 7.79, 7.36], [0.02, 3.44, 7.73], [0.02, 1.77, 7.73], [4.51, 0.82, 8.04], [1.46, 4.35, 8.02], [1.46, 0.85, 8.02], [4.5, 4.39, 8.04], [2.97, 8.66, 8.34], [2.97, 6.96, 8.34], [2.97, 1.75, 8.63], [2.97, 3.46, 8.63], [1.46, 9.61, 8.85], [4.49, 6.02, 8.86], [4.49, 9.6, 8.86], [1.46, 6.01, 8.86], [5.95, 6.73, 9.43], [5.95, 8.89, 9.42], [0.05, 2.6, 9.88], [3.9, 0.68, 9.76], [2.05, 4.53, 9.76], [2.05, 0.68, 9.76], [3.9, 4.53, 9.77], [2.98, 9.58, 9.91], [2.98, 6.04, 9.91], [1.5, 7.81, 10.51], [4.46, 7.81, 10.52], [0.0, 6.07, 11.1], [5.95, 9.55, 11.09], [5.01, 4.54, 11.19], [0.94, 0.66, 11.2], [0.94, 4.55, 11.2], [5.01, 0.66, 11.19], [2.98, 2.6, 11.42], [2.98, 8.94, 11.58], [2.98, 6.68, 11.58], [1.47, 6.02, 12.16], [4.48, 9.6, 12.16], [4.48, 6.02, 12.16], [1.47, 9.6, 12.16], [0.0, 3.48, 12.32], [5.95, 1.73, 12.32], [0.0, 6.94, 12.72], [0.0, 8.68, 12.72], [4.48, 4.39, 12.88], [1.47, 0.81, 12.88], [1.47, 4.39, 12.88], [4.48, 0.81, 12.88], [2.98, 1.48, 13.45], [2.98, 3.73, 13.45], [2.98, 7.81, 13.61], [0.93, 5.87, 13.84], [5.03, 9.75, 13.84], [5.03, 5.87, 13.84], [0.93, 9.75, 13.84], [0.0, 4.35, 13.94], [5.95, 0.86, 13.94], [4.47, 2.6, 14.54], [1.49, 2.6, 14.54], [2.98, 0.86, 15.14], [2.98, 4.35, 15.14], [2.05, 9.75, 15.24], [3.9, 5.87, 15.24], [3.9, 9.75, 15.24], [2.05, 5.87, 15.24], [5.95, 7.81, 15.47], [0.0, 3.73, 15.63], [0.0, 1.48, 15.63], [4.45, 0.81, 16.2], [1.51, 4.39, 16.2], [1.51, 0.81, 16.2], [4.45, 4.39, 16.2], [2.98, 8.68, 16.37], [2.98, 6.94, 16.37], [2.98, 1.73, 16.76], [2.98, 3.48, 16.76], [1.51, 9.6, 16.93], [4.45, 6.02, 16.93], [4.45, 9.6, 16.93], [1.51, 6.02, 16.93], [0.0, 6.68, 17.5], [5.95, 8.94, 17.5], [0.21, 2.6, 17.65], [3.9, 0.68, 17.89], [2.05, 4.54, 17.91], [2.05, 0.68, 17.86], [3.9, 4.54, 17.91], [2.99, 9.56, 17.96], [2.98, 6.07, 18.0], [1.49, 7.8, 18.58], [4.48, 7.8, 18.59], [0.0, 6.04, 19.22], [5.96, 9.58, 19.13], [5.01, 4.55, 19.37], [0.94, 0.69, 19.26], [0.95, 4.55, 19.38], [5.03, 0.68, 19.32], [3.27, 2.6, 19.57], [3.0, 8.96, 19.58], [2.98, 6.72, 19.7], [1.51, 6.05, 20.31], [4.5, 9.61, 20.21], [4.46, 6.04, 20.3], [1.5, 9.63, 20.13], [5.93, 3.5, 20.49], [5.96, 1.72, 20.44], [5.96, 6.97, 20.79], [5.99, 8.69, 20.69], [4.45, 4.42, 21.19], [1.57, 0.78, 20.91], [1.55, 4.49, 21.16], [4.5, 0.77, 21.1], [3.06, 1.57, 21.63], [3.06, 3.56, 21.8], [3.0, 8.35, 21.64], [0.92, 5.99, 22.0], [5.17, 9.64, 21.88], [5.03, 5.95, 21.97], [0.97, 9.73, 21.75], [-0.02, 4.43, 22.09], [5.99, 0.72, 22.1], [1.21, 2.54, 22.08], [1.29, 2.85, 36.74], [5.76, 3.71, 35.44], [5.76, 1.98, 34.13], [1.29, 2.85, 31.67], [5.75, 3.72, 30.38], [5.75, 1.99, 29.08], [1.31, 2.87, 26.64], [5.78, 3.76, 25.35], [5.75, 1.99, 24.21], [5.76, 0.24, 36.74], [4.27, 1.11, 35.44], [4.27, 9.79, 34.13], [5.76, 0.25, 31.67], [4.27, 1.12, 30.38], [4.27, 9.8, 29.08], [5.75, 0.23, 26.62], [4.26, 1.11, 25.39], [4.19, 9.82, 24.03], [4.27, 2.85, 36.74], [2.78, 3.71, 35.44], [2.78, 1.98, 34.13], [4.27, 2.85, 31.67], [2.78, 3.72, 30.38], [2.78, 1.99, 29.08], [4.28, 2.87, 26.64], [2.8, 3.75, 25.36], [2.85, 2.03, 24.1], [2.78, 0.24, 36.74], [1.29, 1.11, 35.44], [1.29, 9.79, 34.13], [2.78, 0.25, 31.67], [1.29, 1.12, 30.38], [1.29, 9.8, 29.08], [2.76, 0.24, 26.63], [1.3, 1.13, 25.35], [1.26, 9.81, 23.97], [1.29, 8.05, 36.74], [5.76, 8.92, 35.44], [5.76, 7.18, 34.13], [1.29, 8.06, 31.67], [5.75, 8.93, 30.38], [5.75, 7.19, 29.08], [1.26, 8.08, 26.6], [5.73, 8.94, 25.26], [5.73, 7.16, 23.96], [5.76, 5.45, 36.74], [4.27, 6.32, 35.44], [4.27, 4.58, 34.13], [5.76, 5.46, 31.67], [4.27, 6.32, 30.38], [4.27, 4.59, 29.08], [5.75, 5.47, 26.61], [4.27, 6.32, 25.3], [4.31, 4.59, 23.94], [4.27, 8.05, 36.74], [2.78, 8.92, 35.44], [2.78, 7.18, 34.13], [4.27, 8.06, 31.67], [2.78, 8.93, 30.38], [2.78, 7.19, 29.08], [4.26, 8.07, 26.59], [2.75, 8.91, 25.32], [2.73, 7.13, 24.11], [2.78, 5.45, 36.74], [1.29, 6.32, 35.44], [1.29, 4.58, 34.13], [2.78, 5.46, 31.67], [1.29, 6.32, 30.38], [1.29, 4.59, 29.08], [2.78, 5.47, 26.62], [1.25, 6.33, 25.34], [1.34, 4.6, 24.01]], "largest_force_eV_per_A": 0.073}, "notes_on_the_results": {"warnings": ["Alone, the slab of MgB₇ has states deep in its gap, as a face that isn't fully reconstructed does. Its bare levels, the dipole and the work may therefore be far from a real surface's, and so may the line-up where the crystals hardly bond."]}, "run_times": ["structure search with the learned potential PET-MAD and D3 (200 atoms): 463 s on 16 vCPUs (AMD EPYC).", "r²SCAN+rVV10 potentials and edges of a bulk crystal in our DFT code (32 atoms): 11 s on 16 vCPUs (Intel Xeon).", "HSE06 band edges of a bulk crystal in our DFT code (32 atoms): 22 s on 16 vCPUs (Intel Xeon).", "r²SCAN+rVV10 relaxation of a slab in our DFT code, 3 runs (72 to 200 atoms): 179 to 895 s each on 16 vCPUs (Intel Xeon).", "r²SCAN+rVV10 single point of a slab in our DFT code, 3 runs (72 to 200 atoms): 71 to 375 s each on 16 vCPUs (AMD EPYC, Intel Xeon)."]}